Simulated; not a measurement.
{"material": "P6₃/mmc Ti₂GaC(0001) on P4₁2₁2 TeO₂(100)", "family": "metals on semiconductors and insulators", "design": {"substrate": "TeO2", "film": "Ti2GaC", "fit": 1}, "method": "One abrupt interface between two stoichiometric slabs in vacuum, at 0 K, with the film strained to the substrate. Indices are on the axes of each space group's standard setting. Each crystal was relaxed beforehand in r²SCAN+rVV10 in VASP. The learned potential PET-MAD ranked its faces and endings, and with D3 chose the arrangement, and but for magnetic metals and some other magnets set the film's thinning and inner displacements and each slab's far face, which DFT holds as they are. r²SCAN+rVV10 in our DFT code (PAW, 480 eV, dipole correction) relaxed up to 6 Å on each side of the interface, and the same atoms of each slab alone, for up to three pairs of endings. The values are those of the pair with the highest work of separation less the cost of its two cuts, which is the potential's less what the bare slabs gain in DFT. Band edges are those of the unstrained bulk crystals in HSE06, plus any spin–orbit shift from r²SCAN in VASP, lined up by the atoms' potentials in each slab's middle, and followed to the interface along any field there.", "check_against_measurements": {"summary": "The barriers were compared with published measurements on 249 pairs, whatever face was measured and with a pair's two barriers related by its measured gap, and were 0.45 eV off for electrons and 0.53 for holes (root mean square), with the largest misses on wide gaps. Their differences between two substrates under one metal beat predicting none, though for electrons only narrowly without the gaps of over 5 eV, but those between two metals on one substrate didn't: they were 0.44 eV off against 0.38, though 70% of those measured at 0.2 eV or more had the right sign. The works were compared with those of 62 pairs, mostly from liquid drops on ceramics or glass and then raised by 28% (the median by which the solid metals' calculated surface energies exceed their liquids' measured surface tensions), and were 0.76 J/m² too high on average, most of all on nitrides, SiC and diamond, and their differences were worse than predicting none (1.04 against 0.54 J/m²). The dipole is unchecked. Where two metals' barriers were calculated to differ by 0.65 eV or more, the measured difference was typically a third of that, so a ranking of metals is the calculation's, and may not hold in real contacts. The 25 electron barriers that were calculated at 0.6 eV or less, with 1.5 eV or more for holes, were 0.5 eV too low on average. About a fifth of the library was added after this comparison: most of its magnets, ordered alloys and semimetals, every crystal of over 24 atoms, and those with Pr, Nd or a noble gas. Eleven electron barriers with those metals, seven of them Cr's, were then 0.77 eV off, or 0.43 without Cr on BN, which was 2.2 eV too low. Three more were stopped unfinished.", "properties": {"electron barrier": {"bar": "missed, with an error in a change of substrate of 0.63 eV, against a bar of 0.40 and 1.31 for predicting no change", "least_change_taken_as_resolved": "0.65 eV"}, "hole barrier": {"bar": "missed, with an error in a change of substrate of 0.80 eV, against a bar of 0.40 and 1.71 for predicting no change", "least_change_taken_as_resolved": "0.8 eV"}}, "failed": {"a barrier's change between two metals on one substrate": "an error of 0.44 eV, against a bar of 0.40 and 0.38 for predicting no change", "work of separation": "an error in a change of 1.04 J/m², against a bar of 0.45 and 0.54 for predicting no change"}}, "known_limit": "Against measurements of liquid metals on crystals with a gap, this method's works of separation did worse than predicting no change. They are those of ideal, clean faces, and can be many times the measured ones, above all on diamond, SiC and nitrides.", "warnings": ["Nothing tests how far the two crystals would react in time, or whether this interface could be grown. Other faces, endings or oxygen contents can give very different values."], "caution": "Some of these results are doubtful; see the notes after them.", "substrate": {"formula": "TeO2", "space_group": "P4_12_12", "lattice_lengths_A": [4.776, 4.776, 7.6], "face": "(100)", "cells_in_the_ending": 1, "outer_planes_before_relaxing": "Te, O at 0.5 Å, O₂ at 1.1 Å, O at 1.6 Å (the cut goes through a plane of Te₂, and leaves it partly filled, with Te)", "on_the_relaxed_bare_face": "each element's outermost atom lies at a depth of 0.0 Å for Te and 0.2 Å for O", "hse06_gap_eV": 4.13, "r2scan_rvv10_gap_without_spin_orbit_coupling_eV": 3.46, "spin_orbit_coupling_included": true, "bare_ionisation_energy_eV": 6.53, "bare_electron_affinity_eV": 2.41}, "film": {"formula": "Ti2GaC", "space_group": "P6_3/mmc", "lattice_lengths_A": [3.064, 3.064, 13.316], "face": "(0001)", "cells_in_the_ending": 1, "outer_planes_before_relaxing": "Ti, C at 1.1 Å, Ti at 2.3 Å", "on_the_relaxed_bare_face": "each element's outermost atom lies at a depth of 0.0 Å for Ti, 1.1 Å for C and 4.5 Å for Ga", "note": "The lattice lengths are the unstrained crystal's, and the bare levels the strained film's.", "bare_work_function_eV": 4.83}, "fit": "9 cells of Ti₂GaC(0001) on 2 of TeO₂(100), with [11-20] along [011], in 72.6 Å² and 168 atoms; the film is strained by +3.9% and −4.5% in the plane and +0.4% along its normal", "values": {"electron_barrier_eV": 2.63, "hole_barrier_eV": 1.5, "work_of_separation_J_per_m2": 5.76, "shortest_distance_across_A": 1.93, "interface_dipole_eV": -0.2}, "standard_errors": {}, "definitions": {"electron_barrier_eV": "The substrate's conduction edge less the Fermi level.", "hole_barrier_eV": "The Fermi level less the substrate's valence edge.", "work_of_separation_J_per_m2": "The energy to part the interface into two relaxed slabs, with the film still strained.", "shortest_distance_across_A": "The shortest distance between an atom of the substrate and one of the film.", "interface_dipole_eV": "How far joining raises the film's levels against the substrate's, from where a common vacuum level puts them."}, "search": ["the learned potential PET-MAD, with D3's dispersion, relaxed 32 placings of 2 pairs of endings, and has a work of separation of 6.02 J/m² for this one", "TeO₂ ends, before relaxing and in one cell of its face, in Te, O at 0.5 Å, O₂ at 1.1 Å, O at 1.6 Å (the cut goes through a plane of Te₂, and leaves it partly filled, with Te)", "Ti₂GaC ends, before relaxing and in one cell of its face, in Ti, C at 1.1 Å, Ti at 2.3 Å"], "other_endings": [], "bonding": "shortest distance across 1.93 Å (Ti–O, the film's atom first); contacts within 1.17 times their covalent radii and 0.7 Å of both atoms' shortest: Ti–O 20.7 per nm² at 1.93–2.02 Å", "structure": {"cell_A": [[4.776, 7.6, 0.0], [-4.776, 7.6, 0.0], [0.0, 0.0, 46.08]], "symbols": "Te O O O O Te Te O O O O Te Te O O O O Te Te O O O O Te Te O O O O Te Te O O O O Te Te O O O O Te Te O O O O Te Te O O O O Te Te O O O O Te Te O O O O Te Te O O O O Te Te O O O O Te Te O O O O Te Te O O O O Te Te O O O O Te Ga Ti C Ti Ga Ti C Ti Ga Ti C Ti Ga Ti C Ti Ga Ti C Ti Ga Ti C Ti Ga Ti C Ti Ga Ti C Ti Ga Ti C Ti Ga Ti C Ti Ga Ti C Ti Ga Ti C Ti Ga Ti C Ti Ga Ti C Ti Ga Ti C Ti Ga Ti C Ti Ga Ti C Ti Ga Ti C Ti", "substrate_atoms": 96, "positions_from_the_learned_potential_A": [[-0.1, 7.51, 7.12], [3.18, 6.4, 7.29], [1.65, 4.14, 8.09], [-0.72, 9.11, 7.85], [0.88, 6.99, 8.67], [2.24, 5.55, 9.07], [-2.3, 9.63, 9.32], [-1.15, 11.01, 9.91], [0.72, 5.25, 10.51], [-1.66, 8.18, 10.41], [1.24, 2.41, 10.97], [0.12, 3.82, 11.57], [-0.13, 7.61, 11.74], [3.52, 6.19, 12.28], [1.73, 4.29, 12.83], [-0.66, 9.01, 12.91], [1.16, 7.11, 13.41], [2.28, 5.7, 13.96], [-2.28, 9.5, 14.18], [-1.16, 10.91, 14.72], [0.66, 5.21, 15.22], [-1.73, 8.09, 15.3], [1.23, 2.39, 15.8], [0.11, 3.8, 16.35], [-0.11, 7.6, 16.56], [3.54, 6.19, 17.11], [1.73, 4.29, 17.61], [-0.66, 9.01, 17.69], [1.16, 7.11, 18.19], [2.28, 5.7, 18.73], [-2.28, 9.5, 18.95], [-1.16, 10.91, 19.5], [0.66, 5.21, 20.0], [-1.73, 8.09, 20.08], [1.19, 2.38, 20.62], [0.09, 3.83, 21.19], [-0.03, 7.49, 21.47], [3.56, 6.17, 21.78], [1.81, 4.3, 22.49], [-0.73, 8.92, 22.63], [1.36, 7.2, 22.98], [2.56, 5.74, 23.42], [-0.29, 9.41, 24.48], [1.55, 10.02, 24.09], [1.71, 8.22, 26.84], [0.04, 10.66, 26.83], [3.25, 5.67, 26.83], [0.03, 5.63, 25.79], [4.68, 7.51, 7.12], [-1.59, 6.4, 7.29], [1.65, 11.74, 8.09], [-0.72, 1.51, 7.85], [-3.89, 6.99, 8.67], [-2.53, 5.55, 9.07], [2.48, 9.63, 9.32], [-1.15, 3.41, 9.91], [0.72, 12.85, 10.51], [3.12, 8.18, 10.41], [1.24, 10.01, 10.97], [0.12, 11.42, 11.57], [4.64, 7.61, 11.74], [-1.26, 6.19, 12.28], [1.73, 11.89, 12.83], [-0.66, 1.41, 12.91], [-3.62, 7.11, 13.41], [-2.5, 5.7, 13.96], [2.5, 9.5, 14.18], [-1.16, 3.31, 14.72], [0.66, 12.81, 15.22], [3.04, 8.09, 15.3], [1.23, 9.99, 15.8], [0.11, 11.4, 16.35], [4.67, 7.6, 16.56], [-1.23, 6.19, 17.11], [1.73, 11.89, 17.61], [-0.66, 1.41, 17.69], [-3.62, 7.11, 18.19], [-2.5, 5.7, 18.73], [2.5, 9.5, 18.95], [-1.16, 3.31, 19.5], [0.66, 12.81, 20.0], [3.04, 8.09, 20.08], [1.23, 9.93, 20.55], [0.14, 11.36, 21.13], [4.73, 7.66, 21.3], [-1.04, 6.1, 22.11], [1.81, 11.98, 22.14], [3.85, 8.99, 22.39], [-3.68, 7.22, 22.91], [-3.1, 5.52, 23.64], [3.39, 9.43, 24.26], [-0.75, 3.5, 24.02], [-0.08, 12.61, 24.07], [-1.61, 3.02, 26.83], [-3.21, 5.67, 26.8], [-3.18, 9.25, 25.82], [-1.55, 3.11, 38.96], [-1.55, 4.82, 36.83], [1.64, 11.6, 35.68], [-1.55, 3.16, 34.53], [-1.55, 4.89, 32.37], [-1.56, 3.17, 30.23], [1.62, 11.59, 29.12], [-1.64, 4.82, 27.79], [0.04, 0.58, 38.96], [0.04, 2.29, 36.83], [3.23, 9.06, 35.68], [0.04, 0.63, 34.53], [0.04, 2.36, 32.37], [0.06, 0.62, 30.19], [3.22, 9.05, 29.14], [-0.12, 2.35, 27.89], [-3.14, 5.64, 38.96], [-3.14, 7.36, 36.83], [0.04, 14.13, 35.68], [-3.14, 5.7, 34.53], [-3.14, 7.42, 32.37], [-3.14, 5.69, 30.22], [0.05, 14.11, 29.07], [-3.14, 7.29, 27.89], [0.04, 5.64, 38.96], [0.04, 7.36, 36.83], [-1.55, 6.53, 35.68], [0.04, 5.7, 34.53], [0.04, 7.42, 32.37], [0.01, 5.69, 30.17], [-1.55, 6.52, 29.02], [0.2, 7.4, 27.86], [1.63, 3.11, 38.96], [1.64, 4.82, 36.83], [0.04, 4.0, 35.68], [1.63, 3.16, 34.53], [1.63, 4.89, 32.37], [1.62, 3.16, 30.18], [0.03, 3.99, 29.03], [1.72, 4.86, 27.83], [-1.55, 8.18, 38.96], [-1.55, 9.89, 36.83], [-3.14, 9.06, 35.68], [-1.55, 8.23, 34.53], [-1.55, 9.96, 32.37], [-1.57, 8.21, 30.19], [-3.15, 9.05, 29.1], [-1.42, 9.92, 27.92], [1.63, 8.18, 38.96], [1.64, 9.89, 36.83], [0.04, 9.06, 35.68], [1.63, 8.23, 34.53], [1.63, 9.96, 32.37], [1.64, 8.22, 30.25], [0.05, 9.04, 29.13], [1.63, 9.91, 27.85], [3.23, 5.64, 38.96], [3.23, 7.36, 36.83], [1.64, 6.53, 35.68], [3.23, 5.7, 34.53], [3.22, 7.42, 32.37], [3.25, 5.68, 30.22], [1.64, 6.5, 29.09], [3.09, 7.32, 27.88], [0.04, 10.71, 38.96], [0.04, 12.42, 36.83], [-1.55, 11.6, 35.68], [0.04, 10.76, 34.53], [0.04, 12.49, 32.37], [0.05, 10.77, 30.24], [-1.54, 11.57, 29.08], [0.03, 12.48, 27.74]], "relaxed_positions_A": [[-0.1, 7.51, 7.12], [3.18, 6.4, 7.29], [1.65, 4.14, 8.09], [-0.72, 9.11, 7.85], [0.88, 6.99, 8.67], [2.24, 5.55, 9.07], [-2.3, 9.63, 9.32], [-1.15, 11.01, 9.91], [0.72, 5.25, 10.51], [-1.66, 8.18, 10.41], [1.24, 2.41, 10.97], [0.12, 3.82, 11.57], [-0.13, 7.61, 11.74], [3.52, 6.19, 12.28], [1.73, 4.29, 12.83], [-0.66, 9.01, 12.91], [1.16, 7.11, 13.41], [2.28, 5.7, 13.96], [-2.28, 9.5, 14.18], [-1.16, 10.91, 14.72], [0.66, 5.21, 15.22], [-1.73, 8.09, 15.3], [1.23, 2.39, 15.8], [0.11, 3.8, 16.35], [-0.11, 7.6, 16.56], [3.54, 6.19, 17.11], [1.73, 4.29, 17.61], [-0.66, 9.01, 17.69], [1.16, 7.11, 18.19], [2.28, 5.7, 18.73], [-2.28, 9.5, 18.95], [-1.16, 10.91, 19.5], [0.66, 5.21, 20.0], [-1.73, 8.09, 20.08], [1.18, 2.37, 20.62], [0.08, 3.83, 21.16], [-0.05, 7.48, 21.4], [3.56, 6.17, 21.78], [1.78, 4.32, 22.51], [-0.69, 8.96, 22.58], [1.35, 7.22, 22.95], [2.53, 5.76, 23.4], [-0.24, 9.25, 24.43], [1.53, 9.99, 24.11], [1.72, 8.17, 26.98], [0.04, 10.6, 26.98], [3.27, 5.61, 26.98], [0.07, 5.57, 25.92], [4.68, 7.51, 7.12], [-1.59, 6.4, 7.29], [1.65, 11.74, 8.09], [-0.72, 1.51, 7.85], [-3.89, 6.99, 8.67], [-2.53, 5.55, 9.07], [2.48, 9.63, 9.32], [-1.15, 3.41, 9.91], [0.72, 12.85, 10.51], [3.12, 8.18, 10.41], [1.24, 10.01, 10.97], [0.12, 11.42, 11.57], [4.64, 7.61, 11.74], [-1.26, 6.19, 12.28], [1.73, 11.89, 12.83], [-0.66, 1.41, 12.91], [-3.62, 7.11, 13.41], [-2.5, 5.7, 13.96], [2.5, 9.5, 14.18], [-1.16, 3.31, 14.72], [0.66, 12.81, 15.22], [3.04, 8.09, 15.3], [1.23, 9.99, 15.8], [0.11, 11.4, 16.35], [4.67, 7.6, 16.56], [-1.23, 6.19, 17.11], [1.73, 11.89, 17.61], [-0.66, 1.41, 17.69], [-3.62, 7.11, 18.19], [-2.5, 5.7, 18.73], [2.5, 9.5, 18.95], [-1.16, 3.31, 19.5], [0.66, 12.81, 20.0], [3.04, 8.09, 20.08], [1.23, 9.94, 20.55], [0.14, 11.37, 21.11], [4.72, 7.65, 21.29], [-1.09, 6.16, 22.1], [1.79, 11.99, 22.17], [3.84, 9.0, 22.37], [-3.77, 7.22, 22.96], [-3.16, 5.52, 23.66], [3.37, 9.37, 24.23], [-0.78, 3.44, 24.12], [-0.11, 12.57, 24.12], [-1.61, 2.96, 26.99], [-3.21, 5.63, 26.96], [-3.14, 9.28, 25.99], [-1.54, 3.07, 39.13], [-1.54, 4.79, 37.0], [1.65, 11.56, 35.85], [-1.54, 3.13, 34.7], [-1.54, 4.85, 32.54], [-1.55, 3.12, 30.39], [1.64, 11.54, 29.26], [-1.67, 4.76, 27.91], [0.05, 0.54, 39.13], [0.06, 2.26, 37.0], [3.24, 9.03, 35.85], [0.06, 0.6, 34.7], [0.05, 2.32, 32.54], [0.05, 0.56, 30.32], [3.22, 9.0, 29.28], [-0.12, 2.3, 28.02], [-3.13, 5.61, 39.13], [-3.13, 7.32, 37.0], [0.06, 14.1, 35.85], [-3.13, 5.66, 34.7], [-3.13, 7.39, 32.54], [-3.12, 5.65, 30.38], [0.06, 14.07, 29.21], [-3.13, 7.26, 28.01], [0.05, 5.61, 39.13], [0.06, 7.32, 37.0], [-1.54, 6.5, 35.85], [0.06, 5.66, 34.7], [0.05, 7.39, 32.54], [0.03, 5.63, 30.31], [-1.54, 6.47, 29.16], [0.2, 7.33, 27.99], [1.65, 3.07, 39.13], [1.65, 4.79, 37.0], [0.06, 3.96, 35.85], [1.65, 3.13, 34.7], [1.65, 4.85, 32.54], [1.64, 3.11, 30.33], [0.03, 3.93, 29.19], [1.74, 4.79, 27.96], [-1.54, 8.14, 39.13], [-1.54, 9.86, 37.0], [-3.13, 9.03, 35.85], [-1.54, 8.2, 34.7], [-1.54, 9.92, 32.54], [-1.54, 8.15, 30.34], [-3.13, 9.0, 29.28], [-1.38, 9.87, 28.08], [1.65, 8.14, 39.13], [1.65, 9.86, 37.0], [0.06, 9.03, 35.85], [1.65, 8.2, 34.7], [1.65, 9.92, 32.54], [1.65, 8.16, 30.4], [0.08, 9.0, 29.28], [1.62, 9.86, 27.97], [3.24, 5.61, 39.13], [3.24, 7.32, 37.0], [1.65, 6.5, 35.85], [3.24, 5.66, 34.7], [3.24, 7.39, 32.54], [3.26, 5.63, 30.38], [1.65, 6.44, 29.22], [3.09, 7.25, 27.99], [0.05, 10.68, 39.13], [0.06, 12.39, 37.0], [-1.54, 11.56, 35.85], [0.06, 10.73, 34.7], [0.05, 12.45, 32.54], [0.07, 10.72, 30.4], [-1.51, 11.52, 29.24], [0.04, 12.41, 27.88]], "largest_force_eV_per_A": 0.104}, "notes_on_the_results": {"warnings": ["TeO₂'s bare levels, and so the dipole, are those of its partly filled plane, and may be far from a real surface's. So may the line-up, where the crystals hardly bond.", "The joined cell has rearranged, moving an atom of Te in TeO₂ by 5.7 Å, and another search could end elsewhere.", "The crystals have begun to react or mix, and the values include that. These atoms have lost at least half of their shortest bonds to their own crystal, and are bonded to the other: 5 O of TeO₂ (from Te to Ti) and 2 Te of TeO₂ (from O to Ti)."]}, "run_times": ["structure search with the learned potential PET-MAD and D3 (168 atoms): 571 s on 16 vCPUs (AMD EPYC).", "r²SCAN+rVV10 potentials and edges of a bulk crystal in our DFT code (12 atoms): 5 s on 16 vCPUs (AMD EPYC).", "HSE06 band edges of a bulk crystal in our DFT code (12 atoms): 10 s on 16 vCPUs (AMD EPYC).", "r²SCAN+rVV10 relaxation of a slab in our DFT code, 3 runs (72 to 168 atoms): 66 to 1,133 s each on 16 vCPUs (AMD EPYC).", "r²SCAN+rVV10 single point of a slab in our DFT code, 3 runs (72 to 168 atoms): 68 to 282 s each on 16 vCPUs (AMD EPYC)."]}